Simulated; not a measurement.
{"property": "structure and energy of a dislocation's core", "host": "ZnO", "host_structure": "wurtzite", "dislocation": "perfect basal screw dislocation", "burgers_vector": "1/3⟨11-20⟩, 3.24 Å long", "line": "⟨11-20⟩", "form": "shuffle set, in the middle of a six-membered ring (rings as seen along the line)", "series": "The perfect basal screw dislocation by host and by form, and the dislocations of ZnO.", "cell": "A periodic cell of 288 atoms, 6.5 Å long along the line, has two straight dislocations of opposite sign. Each lies 16 Å from the nearest other, and the cell was strained to cancel its mean stress, except along the line. They were begun undissociated, and the cell is too small for widely split partials.", "method": "Plane-wave PAW DFT, at 0 K, with no vibrations or spin–orbit coupling. Every run has a cutoff of 330 eV (the middle of its fade, and below the program's default for many elements) and Gaussian smearing of 0.01 eV. r²SCAN relaxed the structures, at its own lattice. The values in HSE06 and a dielectric-dependent r²SCAN hybrid (23.0% exact exchange, which is 1/ε∞ in r²SCAN) are single points on those. Each supercell's energy follows the DFT code's search for lower electronic states, magnetic ones included. Forces are under 0.005 eV/Å on a 1×1×2 k-mesh that is shifted by a quarter step. The final energies and bands are on Γ-centred meshes, of 1×1×6 in r²SCAN, and 1×1×4 in HSE06 and the dielectric-dependent r²SCAN hybrid.", "search": "Classical potentials, fitted to other crystals of this sort or to this one, relaxed 5730 starts from elasticity, some after heating. DFT relaxed 2 of their low or well-known forms. The learned potential PET-MAD then relaxed 160 random leaps from the lowest, and DFT relaxed none of its other forms. Only neutral, stoichiometric cells of this period were tried.", "definition": "Energies are for each Å of one dislocation, as the mean of the two. The excess is over the same atoms in the perfect crystal, and depends on this cell. The core's energy is that less the array's anisotropic elastic energy, such that a lone dipole of width d along x has 2 E_core + 2 K ln(d/b). So it depends on the choice of b as the core's radius. The excess volume is the cell's over the crystal's for the same atoms, at the crystal's length along the line.", "known_errors": "This kind of calculation missed its check against measurements. Only 4 of 11 HSE06 level depths were within a factor of 1.5 (median error 61%), and those of partials in CdTe, ZnSe and GaN, which charge each other in these cells, were 680–850% too deep. r²SCAN matched 9 of 11 imaged forms, no better than guessing, missing AlN's edge and GaN's mixed core. Two spacings in CdTe were 1% and 11% too wide. Energies and bond lengths are unchecked. For the lowest forms of 12 partials and Lomer dislocations, a cell with 1.8 times the atoms changed the core's energy by 0.005 eV/Å (2%) on average, and the array's HSE06 gap by 0.05 eV (5%). Split and metallic cores can change several times as much. In 19 random cases, twice as many leaps from another seed found a lower form twice, by up to 0.015 eV/Å (4%), and once missed the first search's, by 0.07 eV/Å (12%). In 58 tests of r²SCAN, PBEsol and RPBE on small cells, these settings gave forces within 0.5% of those at 600 eV with the default cores.", "excess_energy_eV_per_ang": {"r²SCAN": 0.561, "HSE06": 0.618, "dielectric-dependent r²SCAN hybrid": 0.631}, "agreement": "They span 0.070 eV/Å, or 12% of their mean size.", "in_r²SCAN": {"core_energy_eV_per_ang": 0.353, "elastic_energy_eV_per_ang": 0.208, "prefactor_K_eV_per_ang": 0.206, "excess_volume_ang3_per_ang": -0.9, "crystal": {"lattice_ang": {"a": 3.235, "c": 5.211}, "stiffness_GPa": {"C11": 211, "C12": 129, "C13": 113, "C33": 221, "C44": 38}}}, "forms": {"starts_that_gave_no_form_of_their_own": {"glide set, reconstructed with a double period": "It became like the form: shuffle set, in the middle of a six-membered ring (rings as seen along the line)."}}, "Kohn_Sham_levels": {"about": "In eV above the perfect crystal's valence edge, as the potential at the atoms farthest from the cores places it, and at the mesh's k-points. They include the shifts from the array's strain. Where has_gap is false, bands overlap or are partly filled. bands has up to four filled and four empty ones that reach into the gap (in a magnetic cell each is one spin's), each as its lowest and highest level, its filling, and at its end nearest mid-gap its shares within 2.3 bonds of each core (where an even spread gives 0.13).", "r²SCAN": {"crystal's_gap": 1.26, "highest_filled_level": 0.01, "lowest_empty_level": 1.19, "has_gap": true}, "HSE06": {"crystal's_gap": 2.54, "highest_filled_level": 0.02, "lowest_empty_level": 2.46, "has_gap": true, "bands": [[2.46, 4.63, 0.0, 0.16, 0.16]]}, "dielectric-dependent r²SCAN hybrid": {"crystal's_gap": 3.36, "highest_filled_level": 0.02, "lowest_empty_level": 3.28, "has_gap": true}}, "structure_in_r²SCAN": {"about": "z is along the line, and y normal to (0001). The atoms nearest to a core are given as element, x, y and z in Å from its middle, and Löwdin charge in e (less the cell's mean). Atoms count as bonded within 1.2 times the crystal's bond, and like ones that share no unlike neighbour within 1.22 times their covalent radii's sum and 1.4 bonds (1.5 if both lack a neighbour).", "cell_ang": [[16.86, -15.57, 1.62], [16.79, 15.57, -1.62], [0.0, 0.0, 6.47]], "one of the two cores": {"period_ang": 3.24, "in_6.47_ang_of_line": {"rings_of_3_4_5_or_7_atoms": {}, "atoms_without_their_four_usual_neighbours": {}}, "shortest_and_longest_bonds_ang": {"Zn–O": [1.96, 2.06]}, "least_and_greatest_bond_angle_deg": [88, 132], "least_and_greatest_Voronoi_volume_percent_over_the_crystal's": [-2.6, 0.6], "atoms": ["Zn 0.86 -0.91 6.07 1.34", "Zn 0.86 -0.91 2.84 1.34", "O 0.80 1.01 3.60 -1.34", "O 0.80 1.01 0.37 -1.34", "O -0.89 -1.52 1.99 -1.34", "O -0.89 -1.52 5.23 -1.34", "Zn -0.97 1.63 4.40 1.34", "Zn -0.97 1.63 1.16 1.34", "Zn -1.90 -0.89 0.33 1.34", "Zn -1.90 -0.89 3.57 1.34", "O -1.98 1.01 2.80 -1.34", "O -1.98 1.01 6.04 -1.34", "O 1.85 -1.54 1.21 -1.35", "O 1.85 -1.54 4.44 -1.35", "Zn 1.80 1.66 1.98 1.34", "Zn 1.80 1.66 5.22 1.34", "Zn -0.94 -3.49 5.46 1.35", "Zn -0.94 -3.49 2.22 1.35", "O -0.97 3.60 4.27 -1.36", "O -0.97 3.60 1.03 -1.36"]}}, "run_times": ["r²SCAN relaxations of a clean dipole's atoms and cell, in the DFT code, 2 runs (288 atoms): 328 to 447 s each on 16 vCPUs (AMD EPYC).", "r²SCAN single point of a clean dipole, with a search for lower electronic states, in the DFT code (288 atoms): 219 s on 16 vCPUs (AMD EPYC).", "HSE06 single point of a clean dipole, with a search for lower electronic states, in the DFT code (288 atoms): 38 s on one H200.", "dielectric-dependent r²SCAN hybrid single point of a clean dipole, with a search for lower electronic states, in the DFT code (288 atoms): 51 s on one H200.", "a search for other forms of the cores, with the learned potential PET-MAD (288 atoms): 783 s on 16 vCPUs (AMD EPYC).", "r²SCAN single point of the perfect supercell, with a search for lower electronic states, in the DFT code (288 atoms): 206 s on 16 vCPUs (AMD EPYC).", "HSE06 single point of the perfect supercell, with a search for lower electronic states, in the DFT code (288 atoms): 29 s on one H200.", "dielectric-dependent r²SCAN hybrid single point of the perfect supercell, with a search for lower electronic states, in the DFT code (288 atoms): 43 s on one H200."]}